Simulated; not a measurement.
{"formula": "Cr3Se3S", "space_group": "Cm", "property": "plasma frequency and Fermi velocity", "method": {"name": "r²SCAN", "program": "The DFT code and BoltzTraP2 26.3.1", "known_error": "In our tests on 28 metals, its plasma frequencies missed the measured ones by 13% in the median and were mostly too high, most of all in the magnets Fe and FeSn, at 1.7 and 2.6 times the measured."}, "notes": ["BoltzTraP2 interpolated the bands from 3162 irreducible k-points. The sums over the Fermi surface are at 300 K, without spin–orbit coupling. The plasma frequency is Drude's, unscreened. All electrons are taken to have one mean free path λ, which isn't calculated. Correlations that make electrons heavier are left out.", "These are the figures of the magnetic order that is given, and can change much with that order.", "The remaining notes are on the crystal's structure and ground state.", "Without a U, r²SCAN can turn an insulating sulfide or selenide with moments into a metal, as r²SCAN did GaV₄S₈ in our tests, though most such metals had no gap in HSE06 either.", "r²SCAN can give a metal moments that are too large, or that the real one lacks, and can choose the wrong order.", "r²SCAN's large moments on Cr made several metals' volumes over 5% too large in our tests."], "values": {"plasma_frequency_eV": 1.55, "rms_fermi_velocity_1e5_m_per_s": 2.57, "resistivity_times_mean_free_path_1e-16_ohm_m2": 59.3, "lowest_plasma_frequency_eV": 1.19, "highest_plasma_frequency_eV": 1.8, "resistivity_times_mean_free_path_along_best_axis_1e-16_ohm_m2": 47.2, "resistivity_times_mean_free_path_along_worst_axis_1e-16_ohm_m2": 84.3, "spin_polarisation_of_current_percent": 100}, "structure": {"cell": {"a": 13.402, "b": 3.64, "c": 6.325, "beta": 118.24}, "sites": [["Cr", "2a", 0, 0, 0], ["Cr", "2a", 0.2598, 0, 0.2529], ["Cr", "2a", 0.5256, 0, 0.4799], ["Se", "2a", 0.3819, 0, 0.0349], ["Se", "2a", 0.629, 0, 0.9499], ["Se", "2a", 0.8968, 0, 0.5365], ["S", "2a", 0.1278, 0, 0.4224]], "relaxed_in": "r²SCAN", "starting_structure": "a guess, made by putting other elements into another crystal's structure, and relaxing or resizing it with learned potentials"}, "ground_state": {"method": "r²SCAN", "program": "dft", "energy_above_hull_meV_per_atom": 3, "magnetic_order": "ferromagnetic"}, "notes_on_the_results": {"notes": ["The plasma frequency is 1.80 eV along b, 1.59 at 7° from the normal to the bc plane and 1.19 at 7° from c, with a root mean square of 1.55.", "The resistivity times λ is 47.2 × 10⁻¹⁶ Ω m² along b, 57.0 at 17° from the normal to the bc plane and 84.3 at 17° from c, with a harmonic mean of 59.3.", "The mean plasma frequency is 1.55 eV for the majority spin and 0.00 eV for the minority spin, which add in squares. In these sums the two spins have 0.27 and 0.00 states per eV and atom. With one relaxation time, the current's spin polarisation is 100%, in favour of the majority spin."]}, "run_times": {"this_property": ["r²SCAN single point with band energies, 11 runs (7 atoms, 768 k-points, spin-polarised): from 35 s (bands at 146 k-points) to 58 s (bands at 791 k-points) on 16 vCPUs (AMD EPYC), summing to 8.9 min.", "BoltzTraP2, band interpolation and Boltzmann transport, 4 runs (7 atoms, 4 bands): from 3 s (414 irreducible k-points) to 42 s (3,162 irreducible k-points) on 4 vCPUs (Intel Xeon), summing to 55 s.", "Together these used 2.4 vCPU-hours."]}}